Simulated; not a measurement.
{"formula": "LaIrSiP", "space_group": "P4/nmm", "property": "Bader charges", "method": {"name": "r²SCAN, with Bader's analysis of the density", "program": "our DFT code", "known_error": "In our tests on over 100 crystals, our DFT code's and VASP's mean charges of an element differed by 0.01 e in the median, and by about 0.3 e at most, in perchlorates, where our DFT code's match a calculation with all the electrons."}, "notes": ["A Bader charge is not an oxidation state: in a salt it's usually smaller, and in an alloy it also counts how the atoms share the space.", "Our own script averages the atoms' charges, and gives any maximum of the density on a bond between two like atoms of a non-metal or metalloid to those atoms.", "Electrons between the atoms, as in an electride, count as an atom's unless the density has a maximum there.", "The values leave out spin–orbit coupling."], "values": {"mean_charges_e": {"La": 1.7, "Ir": -1.52, "Si": 1.5, "P": -1.68}, "mean_basin_volumes_Å3": {"La": 20.7, "Ir": 22.7, "Si": 9.0, "P": 27.7}}, "structure": {"origin_choice": 2, "cell": {"a": 4.148, "c": 9.31}, "sites": [["La", "2c", 0.25, 0.25, 0.3037], ["Ir", "2a", 0.75, 0.25, 0], ["Si", "2c", 0.25, 0.25, 0.872], ["P", "2c", 0.25, 0.25, 0.632]], "relaxed_in": "r²SCAN", "starting_structure": "a guess, made by putting other elements into another crystal's structure, and relaxing or resizing it with learned potentials"}, "ground_state": {"method": "r²SCAN", "program": "our DFT code", "energy_above_hull_meV_per_atom": 0, "magnetic_order": "none"}, "run_times": {"this_property": ["Our DFT code, r²SCAN single point with Bader charges (8 atoms, 576 k-points): 35 s on 4 vCPUs (AMD EPYC)."]}}